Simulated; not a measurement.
{"formula": "Ra2NCl", "space_group": "R-3m", "property": "effective masses", "method": {"name": "r²SCAN+rVV10 without spin–orbit coupling or phonons, as the bare bands' conductivity masses, averaged over each edge's carriers at 300 K", "program": "The DFT code and BoltzTraP2 26.3.1", "known_error": "In our tests against HSE06 with spin–orbit coupling, r²SCAN's mean masses were 8% off for the electrons of 12 semiconductors and 13% off for the holes of nine, which were mostly too light."}, "notes": ["A carrier's mass is the harmonic mean over directions.", "The distance to the next band is the least at one k-point, among the states within 0.1 eV of the edge.", "Spin–orbit coupling on its heavy atoms can change the masses markedly.", "Coordinates of k are in the reciprocal axes of the conventional cell.", "The remaining notes are on the crystal's structure and ground state.", "Nearly all the compounds of Ra from which the hull is built are copies of like elements' compounds, so a missing competing phase is likelier than usual.", "The gap in r²SCAN+rVV10 is typically 20 to 30% too narrow, by our tests."], "caution": "Some of these results are doubtful; see the notes after them.", "values": {"electron_mass_mₑ": 0.54, "electron_masses_by_direction_mₑ": {"in the ab plane": 0.51, "along c": 0.59}, "electron_density_of_states_mass_mₑ": 1.3, "effective_density_of_conduction_states_at_300_K_per_cm3": 3.7e+19, "conduction_bottom_at": "zone-boundary point k = (0, 0.5, 1)", "distance_to_the_next_conduction_band_eV": 1.55, "hole_mass_mₑ": 1.7, "hole_masses_by_direction_mₑ": {"in the ab plane": 1.6, "along c": 2.1}, "hole_density_of_states_mass_mₑ": 4.5, "effective_density_of_valence_states_at_300_K_per_cm3": 2.4e+20, "valence_top_at": "zone-boundary point k = (0, 0.5, 1)", "distance_to_the_next_valence_band_eV": 0.27}, "structure": {"cell": {"a": 4.188, "c": 23.66}, "sites": [["Ra", "6c", 0, 0, 0.2685], ["N", "3a", 0, 0, 0], ["Cl", "3b", 0, 0, 0.5]], "relaxed_in": "r²SCAN+rVV10", "starting_structure": "a guess, made by putting other elements into another crystal's structure, with its cell estimated from like compounds, by learned potentials and a fit to DFT's volumes"}, "ground_state": {"method": "r²SCAN+rVV10", "program": "dft", "energy_above_hull_meV_per_atom": 0, "magnetic_order": "none"}, "notes_on_the_results": {"notes": ["HSE06 puts the conduction bottom at Γ, so the electrons' masses may differ from these."]}, "run_times": {"this_property": ["r²SCAN+rVV10 single point with band energies, 6 runs (4 atoms, 100 k-points): from 11 s (bands at 22 k-points) to 27 s (bands at 320 k-points) on 4 vCPUs (AMD EPYC), summing to 2.0 min.", "BoltzTraP2, band interpolation and Boltzmann transport (4 atoms, 4 bands, 571 irreducible k-points): 44 s on 4 vCPUs (AMD EPYC).", "Together these used 11 vCPU-minutes."]}}